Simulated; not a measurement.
{"material": "P-6m2 MoP(10-11) on I4/mcm Ba₃TiS₅(001)", "family": "metals on semiconductors and insulators", "design": {"substrate": "Ba3TiS5", "film": "MoP", "fit": 1}, "method": "One abrupt interface between two stoichiometric slabs in vacuum, at 0 K, with the film strained to the substrate. Indices are on the axes of each space group's standard setting. Each crystal was relaxed beforehand in r²SCAN+rVV10 in VASP. The learned potential PET-MAD ranked its faces and endings, and with D3 chose the arrangement, and but for magnetic metals and some other magnets set the film's thinning and inner displacements and each slab's far face, which DFT holds as they are. r²SCAN+rVV10 in our DFT code (PAW, 480 eV, dipole correction) relaxed up to 6 Å on each side of the interface, and the same atoms of each slab alone, for up to three pairs of endings. The values are those of the pair with the highest work of separation less the cost of its two cuts, which is the potential's less what the bare slabs gain in DFT. Band edges are those of the unstrained bulk crystals in HSE06, plus any spin–orbit shift from r²SCAN in VASP, lined up by the atoms' potentials in each slab's middle, and followed to the interface along any field there.", "check_against_measurements": {"summary": "The barriers were compared with published measurements on 249 pairs, whatever face was measured and with a pair's two barriers related by its measured gap, and were 0.45 eV off for electrons and 0.53 for holes (root mean square), with the largest misses on wide gaps. Their differences between two substrates under one metal beat predicting none, though for electrons only narrowly without the gaps of over 5 eV, but those between two metals on one substrate didn't: they were 0.44 eV off against 0.38, though 70% of those measured at 0.2 eV or more had the right sign. The works were compared with those of 62 pairs, mostly from liquid drops on ceramics or glass and then raised by 28% (the median by which the solid metals' calculated surface energies exceed their liquids' measured surface tensions), and were 0.76 J/m² too high on average, most of all on nitrides, SiC and diamond, and their differences were worse than predicting none (1.04 against 0.54 J/m²). The dipole is unchecked. Where two metals' barriers were calculated to differ by 0.65 eV or more, the measured difference was typically a third of that, so a ranking of metals is the calculation's, and may not hold in real contacts. The 25 electron barriers that were calculated at 0.6 eV or less, with 1.5 eV or more for holes, were 0.5 eV too low on average. About a fifth of the library was added after this comparison: most of its magnets, ordered alloys and semimetals, every crystal of over 24 atoms, and those with Pr, Nd or a noble gas. Eleven electron barriers with those metals, seven of them Cr's, were then 0.77 eV off, or 0.43 without Cr on BN, which was 2.2 eV too low. Three more were stopped unfinished.", "properties": {"electron barrier": {"bar": "missed, with an error in a change of substrate of 0.63 eV, against a bar of 0.40 and 1.31 for predicting no change", "least_change_taken_as_resolved": "0.65 eV"}, "hole barrier": {"bar": "missed, with an error in a change of substrate of 0.80 eV, against a bar of 0.40 and 1.71 for predicting no change", "least_change_taken_as_resolved": "0.8 eV"}}, "failed": {"a barrier's change between two metals on one substrate": "an error of 0.44 eV, against a bar of 0.40 and 0.38 for predicting no change", "work of separation": "an error in a change of 1.04 J/m², against a bar of 0.45 and 0.54 for predicting no change"}}, "known_limit": "Against measurements of liquid metals on crystals with a gap, this method's works of separation did worse than predicting no change. They are those of ideal, clean faces, and can be many times the measured ones, above all on diamond, SiC and nitrides. Our DFT code often warns that a k-mesh, which is shifted off Γ, lacks the crystal's symmetry. For 107 bulk crystals with that warning, the HSE06 gaps were within 0.1 eV of VASP's. Its effect on the slabs is untested.", "warnings": ["Nothing tests how far the two crystals would react in time, or whether this interface could be grown. Other faces, endings or oxygen contents can give very different values."], "caution": "Some of these results are doubtful; see the notes after them.", "substrate": {"formula": "Ba3TiS5", "space_group": "I4/mcm", "lattice_lengths_A": [8.427, 8.427, 13.868], "face": "(001)", "cells_in_the_ending": 1, "outer_planes_before_relaxing": "Ba₂S, S₄ at 2.1 Å (the cut goes through a plane of Ba₄S₂, and leaves it partly filled, with Ba₂S)", "on_the_relaxed_bare_face": "each element's outermost atom lies at a depth of 0.0 Å for S, 1.5 Å for Ba and 4.9 Å for Ti", "hse06_gap_eV": 2.2, "r2scan_rvv10_gap_without_spin_orbit_coupling_eV": 1.65, "spin_orbit_coupling_included": true, "bare_ionisation_energy_eV": 4.68, "bare_electron_affinity_eV": 2.47}, "film": {"formula": "MoP", "space_group": "P-6m2", "lattice_lengths_A": [3.229, 3.229, 3.18], "face": "(10-11)", "cells_in_the_ending": 1, "outer_planes_before_relaxing": "Mo, P at 0.4 Å, Mo at 2.1 Å, P at 2.5 Å", "on_the_relaxed_bare_face": "each element's outermost atom lies at a depth of 0.0 Å for Mo and 0.1 Å for P", "note": "The lattice lengths are the unstrained crystal's, and the bare levels the strained film's.", "bare_work_function_eV": 4.21}, "fit": "10 cells of MoP(10-11) on 2 of Ba₃TiS₅(001), with [10-1-2] along [100], in 142.0 Å² and 228 atoms; the film is strained by +4.4% and −0.5% in the plane and −0.7% along its normal", "values": {"electron_barrier_eV": 0.57, "hole_barrier_eV": 1.64, "work_of_separation_J_per_m2": 1.06, "shortest_distance_across_A": 2.42, "interface_dipole_eV": 1.17}, "standard_errors": {}, "definitions": {"electron_barrier_eV": "The substrate's conduction edge less the Fermi level.", "hole_barrier_eV": "The Fermi level less the substrate's valence edge.", "work_of_separation_J_per_m2": "The energy to part the interface into two relaxed slabs, with the film still strained.", "shortest_distance_across_A": "The shortest distance between an atom of the substrate and one of the film.", "interface_dipole_eV": "How far joining raises the film's levels against the substrate's, from where a common vacuum level puts them."}, "search": ["the learned potential PET-MAD, with D3's dispersion, relaxed 32 placings, and has a work of separation of 1.15 J/m² for this one", "Ba₃TiS₅ ends, before relaxing and in one cell of its face, in Ba₂S, S₄ at 2.1 Å (the cut goes through a plane of Ba₄S₂, and leaves it partly filled, with Ba₂S)", "MoP ends, before relaxing and in one cell of its face, in Mo, P at 0.4 Å, Mo at 2.1 Å, P at 2.5 Å"], "other_endings": [], "bonding": "shortest distance across 2.42 Å (Mo–S, the film's atom first); contacts within 1.17 times their covalent radii and 0.7 Å of both atoms' shortest: Mo–S 2.8 per nm² at 2.42–2.46 Å, Mo–Ba 2.8 per nm² at 3.21–3.96 Å, P–Ba 3.5 per nm² at 3.33–3.55 Å", "structure": {"cell_A": [[8.427, 0.0, 0.0], [0.0, 16.855, 0.0], [0.0, 0.0, 48.0]], "symbols": "Ba Ba S S S S S Ba Ba Ti Ti S S S S Ba Ba Ba Ba S S S S S S Ba Ba Ti Ti S S S S Ba Ba Ba Ba S S S S S S Ba Ba Ti Ti S S S S Ba Ba S Ba Ba S S S S S Ba Ba Ti Ti S S S S Ba Ba Ba Ba S S S S S S Ba Ba Ti Ti S S S S Ba Ba Ba Ba S S S S S S Ba Ba Ti Ti S S S S Ba Ba S P Mo P Mo P Mo P Mo P Mo P Mo P Mo P Mo P Mo P Mo P Mo P Mo P Mo P Mo P Mo P Mo P Mo P Mo P Mo P Mo P Mo P Mo P Mo P Mo P Mo P Mo P Mo P Mo P Mo P Mo P Mo P Mo P Mo P Mo P Mo P Mo P Mo P Mo P Mo P Mo P Mo P Mo P Mo P Mo P Mo P Mo P Mo P Mo P Mo P Mo P Mo P Mo P Mo P Mo P Mo P Mo P Mo P Mo P Mo P Mo", "substrate_atoms": 108, "positions_from_the_learned_potential_A": [[3.47, 6.87, 7.02], [1.35, 3.05, 7.13], [3.98, 4.1, 6.74], [1.26, 5.57, 8.92], [2.66, 0.92, 8.88], [7.3, 2.8, 9.07], [5.56, 7.11, 9.13], [4.33, 4.19, 10.33], [8.39, 0.0, 10.62], [4.16, 16.83, 10.32], [0.04, 4.24, 10.31], [2.99, 7.15, 11.76], [1.36, 3.02, 11.68], [5.36, 1.31, 11.68], [7.19, 5.41, 11.75], [7.07, 2.85, 13.81], [1.36, 5.57, 13.81], [5.57, 7.07, 13.81], [2.85, 1.36, 13.81], [0.0, 0.0, 13.81], [4.21, 4.21, 13.81], [5.47, 1.26, 15.92], [7.17, 5.47, 15.92], [2.96, 7.17, 15.92], [1.26, 2.96, 15.92], [0.0, 0.0, 17.28], [4.21, 4.21, 17.28], [0.0, 4.21, 17.28], [4.21, 0.0, 17.28], [7.17, 2.96, 18.64], [5.47, 7.17, 18.64], [1.26, 5.47, 18.64], [2.96, 1.26, 18.64], [2.85, 7.07, 20.74], [5.57, 1.36, 20.74], [1.36, 2.85, 20.74], [7.07, 5.57, 20.74], [4.21, 4.21, 20.74], [0.0, 0.0, 20.74], [1.32, 5.46, 22.86], [2.97, 1.26, 22.78], [7.26, 3.0, 22.86], [5.37, 7.16, 22.92], [4.29, 4.16, 23.95], [8.36, 0.01, 23.92], [4.15, 16.85, 24.21], [0.09, 4.22, 24.31], [2.7, 7.46, 25.79], [1.49, 3.03, 25.66], [5.49, 1.31, 25.41], [7.3, 5.6, 25.56], [1.16, 5.41, 27.71], [3.32, 1.21, 27.52], [3.89, 4.05, 28.82], [3.47, 15.3, 7.02], [1.35, 11.48, 7.13], [3.98, 12.53, 6.74], [1.26, 14.0, 8.92], [2.66, 9.34, 8.88], [7.3, 11.23, 9.07], [5.56, 15.54, 9.13], [4.33, 12.62, 10.33], [8.39, 8.43, 10.62], [4.16, 8.4, 10.32], [0.04, 12.67, 10.31], [2.99, 15.57, 11.76], [1.36, 11.45, 11.68], [5.36, 9.74, 11.68], [7.19, 13.84, 11.75], [7.07, 11.28, 13.81], [1.36, 14.0, 13.81], [5.57, 15.5, 13.81], [2.85, 9.79, 13.81], [0.0, 8.43, 13.81], [4.21, 12.64, 13.81], [5.47, 9.68, 15.92], [7.17, 13.9, 15.92], [2.96, 15.6, 15.92], [1.26, 11.38, 15.92], [0.0, 8.43, 17.28], [4.21, 12.64, 17.28], [0.0, 12.64, 17.28], [4.21, 8.43, 17.28], [7.17, 11.38, 18.64], [5.47, 15.6, 18.64], [1.26, 13.9, 18.64], [2.96, 9.68, 18.64], [2.85, 15.5, 20.74], [5.57, 9.79, 20.74], [1.36, 11.28, 20.74], [7.07, 14.0, 20.74], [4.21, 12.64, 20.74], [0.0, 8.43, 20.74], [1.27, 13.86, 22.8], [2.94, 9.67, 22.84], [7.26, 11.39, 22.87], [5.38, 15.57, 22.82], [4.25, 12.64, 23.93], [8.38, 8.38, 23.97], [4.14, 8.46, 24.32], [0.05, 12.68, 24.28], [2.68, 15.75, 25.56], [1.47, 11.61, 25.72], [5.45, 9.85, 25.47], [7.2, 14.07, 25.45], [0.98, 14.03, 27.64], [3.27, 9.97, 27.59], [3.92, 14.08, 28.83], [6.52, 10.75, 41.26], [4.07, 10.75, 40.75], [4.69, 9.06, 39.15], [6.5, 10.75, 38.78], [7.1, 9.06, 37.07], [4.68, 9.06, 36.71], [5.27, 10.75, 34.98], [7.06, 9.06, 34.64], [3.46, 9.06, 32.96], [5.24, 10.75, 32.55], [5.94, 9.06, 30.58], [7.74, 7.4, 30.66], [2.31, 12.43, 41.26], [8.28, 12.43, 40.75], [0.48, 10.75, 39.15], [2.29, 12.43, 38.78], [2.89, 10.75, 37.07], [0.46, 10.75, 36.71], [1.07, 12.43, 34.99], [2.85, 10.75, 34.64], [7.68, 10.74, 32.93], [1.05, 12.41, 32.56], [1.74, 10.73, 30.6], [3.52, 9.04, 30.7], [6.52, 14.12, 41.26], [4.07, 14.12, 40.75], [4.69, 12.43, 39.15], [6.5, 14.12, 38.78], [7.1, 12.43, 37.07], [4.68, 12.43, 36.71], [5.28, 14.12, 34.98], [7.07, 12.42, 34.64], [3.48, 12.44, 32.92], [5.26, 14.11, 32.57], [5.95, 12.4, 30.71], [7.74, 10.73, 30.65], [2.31, 15.8, 41.26], [8.28, 15.8, 40.75], [0.48, 14.12, 39.15], [2.29, 15.8, 38.78], [2.89, 14.12, 37.07], [0.46, 14.12, 36.71], [1.07, 15.8, 34.98], [2.85, 14.12, 34.64], [7.69, 14.12, 32.97], [1.05, 15.82, 32.56], [1.62, 14.11, 30.82], [3.49, 12.47, 30.57], [6.52, 0.64, 41.26], [4.07, 0.63, 40.75], [4.69, 15.8, 39.15], [6.5, 0.63, 38.78], [7.1, 15.8, 37.07], [4.68, 15.8, 36.71], [5.27, 0.63, 34.98], [7.07, 15.81, 34.65], [3.48, 15.79, 32.91], [5.23, 0.63, 32.54], [5.94, 15.83, 30.68], [7.67, 14.12, 30.71], [2.31, 2.32, 41.26], [8.28, 2.32, 40.75], [0.48, 0.63, 39.15], [2.29, 2.32, 38.78], [2.89, 0.63, 37.07], [0.46, 0.63, 36.71], [1.07, 2.32, 34.98], [2.85, 0.63, 34.64], [7.67, 0.63, 32.93], [1.05, 2.3, 32.55], [1.76, 0.64, 30.57], [3.49, 15.73, 30.56], [6.52, 4.01, 41.26], [4.07, 4.01, 40.75], [4.69, 2.32, 39.15], [6.5, 4.0, 38.78], [7.1, 2.32, 37.07], [4.68, 2.32, 36.71], [5.28, 4.0, 34.99], [7.06, 2.31, 34.64], [3.48, 2.33, 32.94], [5.27, 4.01, 32.57], [5.95, 2.28, 30.68], [7.75, 0.61, 30.65], [2.31, 5.69, 41.26], [8.28, 5.69, 40.75], [0.48, 4.0, 39.15], [2.29, 5.69, 38.78], [2.89, 4.0, 37.07], [0.46, 4.0, 36.71], [1.06, 5.69, 34.98], [2.85, 4.01, 34.64], [7.7, 4.0, 32.96], [1.05, 5.71, 32.56], [1.63, 4.01, 30.78], [3.5, 2.39, 30.61], [6.52, 7.38, 41.26], [4.07, 7.38, 40.75], [4.69, 5.69, 39.15], [6.5, 7.37, 38.78], [7.1, 5.69, 37.07], [4.68, 5.69, 36.71], [5.27, 7.37, 34.98], [7.07, 5.69, 34.64], [3.48, 5.68, 32.93], [5.25, 7.36, 32.56], [5.96, 5.72, 30.73], [7.68, 4.0, 30.69], [2.31, 9.06, 41.26], [8.28, 9.06, 40.75], [0.48, 7.38, 39.15], [2.29, 9.06, 38.78], [2.89, 7.37, 37.07], [0.46, 7.37, 36.71], [1.06, 9.06, 34.97], [2.85, 7.37, 34.65], [7.68, 7.38, 32.93], [1.03, 9.06, 32.54], [1.75, 7.38, 30.56], [3.5, 5.67, 30.58]], "relaxed_positions_A": [[3.47, 6.87, 7.02], [1.35, 3.05, 7.13], [3.98, 4.1, 6.74], [1.26, 5.57, 8.92], [2.66, 0.92, 8.88], [7.3, 2.8, 9.07], [5.56, 7.11, 9.13], [4.33, 4.19, 10.33], [8.39, 0.0, 10.62], [4.16, 16.83, 10.32], [0.04, 4.24, 10.31], [2.99, 7.15, 11.76], [1.36, 3.02, 11.68], [5.36, 1.31, 11.68], [7.19, 5.41, 11.75], [7.07, 2.85, 13.81], [1.36, 5.57, 13.81], [5.57, 7.07, 13.81], [2.85, 1.36, 13.81], [0.0, 0.0, 13.81], [4.21, 4.21, 13.81], [5.47, 1.26, 15.92], [7.17, 5.47, 15.92], [2.96, 7.17, 15.92], [1.26, 2.96, 15.92], [0.0, 0.0, 17.28], [4.21, 4.21, 17.28], [0.0, 4.21, 17.28], [4.21, 0.0, 17.28], [7.17, 2.96, 18.64], [5.47, 7.17, 18.64], [1.26, 5.47, 18.64], [2.96, 1.26, 18.64], [2.85, 7.07, 20.74], [5.57, 1.36, 20.74], [1.36, 2.85, 20.74], [7.07, 5.57, 20.74], [4.21, 4.21, 20.74], [0.0, 0.0, 20.74], [1.3, 5.45, 22.84], [2.97, 1.25, 22.78], [7.24, 2.99, 22.84], [5.38, 7.16, 22.88], [4.28, 4.16, 23.98], [8.37, -0.01, 23.93], [4.15, 16.83, 24.21], [0.07, 4.21, 24.29], [2.69, 7.36, 25.7], [1.46, 3.01, 25.63], [5.49, 1.3, 25.41], [7.26, 5.59, 25.52], [1.12, 5.39, 27.75], [3.27, 1.2, 27.51], [3.77, 4.06, 28.79], [3.47, 15.3, 7.02], [1.35, 11.48, 7.13], [3.98, 12.53, 6.74], [1.26, 14.0, 8.92], [2.66, 9.34, 8.88], [7.3, 11.23, 9.07], [5.56, 15.54, 9.13], [4.33, 12.62, 10.33], [8.39, 8.43, 10.62], [4.16, 8.4, 10.32], [0.04, 12.67, 10.31], [2.99, 15.57, 11.76], [1.36, 11.45, 11.68], [5.36, 9.74, 11.68], [7.19, 13.84, 11.75], [7.07, 11.28, 13.81], [1.36, 14.0, 13.81], [5.57, 15.5, 13.81], [2.85, 9.79, 13.81], [0.0, 8.43, 13.81], [4.21, 12.64, 13.81], [5.47, 9.68, 15.92], [7.17, 13.9, 15.92], [2.96, 15.6, 15.92], [1.26, 11.38, 15.92], [0.0, 8.43, 17.28], [4.21, 12.64, 17.28], [0.0, 12.64, 17.28], [4.21, 8.43, 17.28], [7.17, 11.38, 18.64], [5.47, 15.6, 18.64], [1.26, 13.9, 18.64], [2.96, 9.68, 18.64], [2.85, 15.5, 20.74], [5.57, 9.79, 20.74], [1.36, 11.28, 20.74], [7.07, 14.0, 20.74], [4.21, 12.64, 20.74], [0.0, 8.43, 20.74], [1.26, 13.86, 22.79], [2.93, 9.66, 22.83], [7.24, 11.37, 22.86], [5.38, 15.57, 22.8], [4.26, 12.62, 23.96], [8.37, 8.36, 23.97], [4.13, 8.44, 24.29], [0.05, 12.65, 24.26], [2.67, 15.72, 25.54], [1.48, 11.57, 25.69], [5.41, 9.82, 25.48], [7.18, 14.04, 25.42], [0.94, 13.98, 27.64], [3.17, 9.8, 27.6], [3.81, 14.11, 28.81], [6.54, 10.77, 41.28], [4.09, 10.77, 40.78], [4.71, 9.08, 39.18], [6.52, 10.77, 38.8], [7.12, 9.08, 37.1], [4.69, 9.08, 36.73], [5.29, 10.77, 35.01], [7.07, 9.08, 34.66], [3.49, 9.08, 32.98], [5.27, 10.78, 32.59], [5.99, 9.1, 30.67], [7.73, 7.39, 30.65], [2.32, 12.46, 41.28], [8.3, 12.46, 40.78], [0.49, 10.77, 39.18], [2.31, 12.45, 38.8], [2.91, 10.77, 37.1], [0.48, 10.77, 36.73], [1.09, 12.45, 35.02], [2.87, 10.76, 34.67], [7.71, 10.75, 32.96], [1.06, 12.41, 32.6], [1.77, 10.72, 30.61], [3.53, 9.03, 30.7], [6.54, 14.14, 41.28], [4.09, 14.14, 40.78], [4.71, 12.46, 39.18], [6.52, 14.14, 38.8], [7.12, 12.45, 37.1], [4.69, 12.45, 36.73], [5.3, 14.14, 35.01], [7.08, 12.45, 34.67], [3.49, 12.44, 32.95], [5.27, 14.13, 32.6], [5.97, 12.45, 30.77], [7.74, 10.8, 30.65], [2.32, 15.83, 41.28], [8.3, 15.83, 40.78], [0.49, 14.14, 39.18], [2.31, 15.83, 38.8], [2.91, 14.14, 37.1], [0.48, 14.14, 36.73], [1.09, 15.83, 35.01], [2.87, 14.14, 34.66], [7.71, 14.13, 33.0], [1.06, 15.86, 32.59], [1.67, 14.12, 30.89], [3.49, 12.47, 30.56], [6.54, 0.66, 41.28], [4.09, 0.66, 40.78], [4.71, 15.83, 39.18], [6.52, 0.66, 38.8], [7.12, 15.83, 37.1], [4.69, 15.82, 36.73], [5.29, 0.66, 35.01], [7.08, 15.83, 34.66], [3.49, 15.82, 32.95], [5.25, 0.66, 32.57], [5.97, 15.82, 30.74], [7.7, 14.13, 30.7], [2.32, 2.34, 41.28], [8.3, 2.34, 40.78], [0.49, 0.66, 39.18], [2.31, 2.34, 38.8], [2.91, 0.66, 37.1], [0.48, 0.66, 36.73], [1.08, 2.34, 35.01], [2.87, 0.66, 34.67], [7.69, 0.66, 32.95], [1.06, 2.32, 32.58], [1.76, 0.66, 30.67], [3.49, 15.77, 30.57], [6.54, 4.03, 41.28], [4.09, 4.03, 40.78], [4.71, 2.34, 39.18], [6.52, 4.03, 38.8], [7.12, 2.34, 37.1], [4.69, 2.34, 36.73], [5.3, 4.03, 35.02], [7.08, 2.34, 34.66], [3.49, 2.35, 32.97], [5.27, 4.03, 32.61], [5.96, 2.33, 30.75], [7.72, 0.64, 30.64], [2.32, 5.71, 41.28], [8.3, 5.71, 40.78], [0.49, 4.03, 39.18], [2.31, 5.71, 38.8], [2.91, 4.03, 37.1], [0.48, 4.03, 36.73], [1.08, 5.71, 35.01], [2.87, 4.03, 34.66], [7.73, 4.03, 32.98], [1.05, 5.76, 32.59], [1.67, 4.12, 30.84], [3.48, 2.43, 30.6], [6.54, 7.4, 41.28], [4.09, 7.4, 40.78], [4.71, 5.71, 39.18], [6.52, 7.4, 38.8], [7.12, 5.71, 37.1], [4.69, 5.71, 36.73], [5.29, 7.39, 35.01], [7.08, 5.72, 34.66], [3.49, 5.72, 32.95], [5.27, 7.38, 32.59], [6.01, 5.71, 30.8], [7.7, 4.01, 30.68], [2.32, 9.09, 41.28], [8.3, 9.08, 40.78], [0.49, 7.4, 39.18], [2.31, 9.08, 38.8], [2.91, 7.4, 37.1], [0.48, 7.4, 36.73], [1.07, 9.08, 35.01], [2.86, 7.4, 34.67], [7.71, 7.42, 32.95], [1.05, 9.08, 32.58], [1.75, 7.41, 30.44], [3.52, 5.74, 30.57]], "largest_force_eV_per_A": 0.053}, "notes_on_the_results": {"warnings": ["Ba₃TiS₅'s bare levels, and so the dipole, are those of its partly filled plane, and may be far from a real surface's. So may the line-up, where the crystals hardly bond.", "The joined cell has rearranged, moving an atom of S in Ba₃TiS₅ by 1.9 Å, and another search could end elsewhere.", "The crystals have begun to react or mix, and the values include that. These atoms have lost at least half of their shortest bonds to their own crystal, and are bonded to the other: 1 S of Ba₃TiS₅ (from Ba to Mo).", "Alone, the slab of Ba₃TiS₅ has rearranged, moving an atom of S by 2.0 Å. Its bare levels are that slab's, and the work is measured against it."]}, "run_times": ["structure search with the learned potential PET-MAD and D3 (228 atoms): 447 s on 16 vCPUs (AMD EPYC).", "r²SCAN+rVV10 potentials and edges of a bulk crystal in our DFT code (18 atoms): 9 s on 16 vCPUs (AMD EPYC).", "HSE06 band edges of a bulk crystal in our DFT code (18 atoms): 25 s on 16 vCPUs (Intel Xeon).", "r²SCAN+rVV10 relaxation of a slab in our DFT code, 3 runs (108 to 228 atoms): 311 to 1,203 s each on 16 vCPUs (Intel Xeon).", "r²SCAN+rVV10 single point of a slab in our DFT code (228 atoms): 232 s on 60 vCPUs (AMD EPYC).", "r²SCAN+rVV10 single point of a slab in our DFT code, 2 runs (108 to 120 atoms): 54 to 278 s each on 16 vCPUs (Intel Xeon)."]}